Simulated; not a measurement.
{"material": "Fd-3m YPt₂(100) on I4/mmm Sr₂ZnN₂(001)", "family": "metals on semiconductors and insulators", "design": {"substrate": "Sr2ZnN2", "film": "YPt2", "fit": 1}, "method": "One abrupt interface between two stoichiometric slabs in vacuum, at 0 K, with the film strained to the substrate. The bulk runs that line the slabs up are on that build too, but HSE06's edges are from an earlier one, and keep the places that they have there against the middle of r²SCAN+rVV10's gap. Indices are on the axes of each space group's standard setting. Each crystal was relaxed beforehand in r²SCAN+rVV10 in VASP. The learned potential PET-MAD ranked its faces and endings, and with D3 chose the arrangement, and but for magnetic metals and some other magnets set the film's thinning and inner displacements and each slab's far face, which DFT holds as they are. On earlier builds of our DFT code (PAW, 480 eV, dipole correction), r²SCAN+rVV10 first relaxed up to 6 Å on each side of the interface, and the same atoms of each slab alone, for up to three pairs of endings. The values are those of the pair with the highest work of separation less the cost of its two cuts, which is the potential's less what the bare slabs gain in DFT. Band edges are those of the unstrained bulk crystals in HSE06, plus any spin–orbit shift, lined up by the atoms' potentials in each slab's middle, and followed to the interface along any field there. The spin–orbit shifts of Sr₂ZnN₂ are from r²SCAN in VASP.", "check_against_measurements": {"summary": "The barriers were compared with published measurements on 249 pairs, whatever face was measured and with a pair's two barriers related by its measured gap, and were 0.45 eV off for electrons and 0.53 for holes (root mean square), with the largest misses on wide gaps. Their differences between two substrates under one metal beat predicting none, though for electrons only narrowly without the gaps of over 5 eV, but those between two metals on one substrate didn't: they were 0.44 eV off against 0.38, though 70% of those measured at 0.2 eV or more had the right sign. The works were compared with those of 62 pairs, mostly from liquid drops on ceramics or glass and then raised by 28% (the median by which the solid metals' calculated surface energies exceed their liquids' measured surface tensions), and were 0.76 J/m² too high on average, most of all on nitrides, SiC and diamond, and their differences were worse than predicting none (1.04 against 0.54 J/m²). The dipole is unchecked. Where two metals' barriers were calculated to differ by 0.65 eV or more, the measured difference was typically a third of that, so a ranking of metals is the calculation's, and may not hold in real contacts. The 25 electron barriers that were calculated at 0.6 eV or less, with 1.5 eV or more for holes, were 0.5 eV too low on average. About a fifth of the library was added after this comparison: most of its magnets, ordered alloys and semimetals, every crystal of over 24 atoms, and those with Pr, Nd or a noble gas. Eleven electron barriers with those metals, seven of them Cr's, were then 0.77 eV off, or 0.43 without Cr on BN, which was 2.2 eV too low. Three more were stopped unfinished.", "properties": {"electron barrier": {"bar": "missed, with an error in a change of substrate of 0.63 eV, against a bar of 0.40 and 1.31 for predicting no change", "least_change_taken_as_resolved": "0.65 eV"}, "hole barrier": {"bar": "missed, with an error in a change of substrate of 0.80 eV, against a bar of 0.40 and 1.71 for predicting no change", "least_change_taken_as_resolved": "0.8 eV"}}, "failed": {"a barrier's change between two metals on one substrate": "an error of 0.44 eV, against a bar of 0.40 and 0.38 for predicting no change", "work of separation": "an error in a change of 1.04 J/m², against a bar of 0.45 and 0.54 for predicting no change"}}, "known_limit": "Against measurements of liquid metals on crystals with a gap, this method's works of separation did worse than predicting no change. They are those of ideal, clean faces, and can be many times the measured ones, above all on diamond, SiC and nitrides. Our DFT code often warns that a k-mesh, which is shifted off Γ, lacks the crystal's symmetry. For 107 bulk crystals with that warning, the HSE06 gaps were within 0.1 eV of VASP's. Its effect on the slabs is untested.", "warnings": ["Nothing tests how far the two crystals would react in time, or whether this interface could be grown. Other faces, endings or oxygen contents can give very different values."], "caution": "Some of these results are doubtful; see the notes after them.", "substrate": {"formula": "Sr2ZnN2", "space_group": "I4/mmm", "lattice_lengths_A": [3.841, 3.841, 12.784], "face": "(001)", "cells_in_the_ending": 1, "outer_planes_before_relaxing": "SrN, Zn at 2.0 Å", "on_the_relaxed_bare_face": "each element's outermost atom lies at a depth of 0.0 Å for Sr, 0.2 Å for N and 2.1 Å for Zn", "hse06_gap_eV": 1.62, "r2scan_rvv10_gap_without_spin_orbit_coupling_eV": 1.08, "spin_orbit_coupling_included": true, "bare_ionisation_energy_eV": 2.21, "bare_electron_affinity_eV": 0.59}, "film": {"formula": "YPt2", "space_group": "Fd-3m", "lattice_lengths_A": [7.633, 7.633, 7.633], "face": "(100)", "cells_in_the_ending": 1, "outer_planes_before_relaxing": "Pt, Y at 1.0 Å, Pt₂ at 1.9 Å, Y at 2.9 Å (the cut goes through a plane of Pt₂, and leaves it partly filled, with Pt)", "on_the_relaxed_bare_face": "each element's outermost atom lies at a depth of 0.0 Å for Pt and 0.5 Å for Y", "note": "The lattice lengths are the unstrained crystal's, and the bare levels the strained film's.", "bare_work_function_eV": 3.94}, "fit": "1 cell of YPt₂(100) on 2 of Sr₂ZnN₂(001), with [01-1] along [1-10], in 29.5 Å² and 61 atoms; the film is strained by +0.7% and +0.7% in the plane and −0.5% along its normal", "values": {"electron_barrier_eV": 0.35, "hole_barrier_eV": 1.27, "work_of_separation_J_per_m2": 1.88, "shortest_distance_across_A": 2.05, "interface_dipole_eV": 3.0}, "standard_errors": {"electron_barrier_eV": 0.06, "hole_barrier_eV": 0.06, "interface_dipole_eV": 0.06}, "definitions": {"electron_barrier_eV": "The substrate's conduction edge less the Fermi level.", "hole_barrier_eV": "The Fermi level less the substrate's valence edge.", "work_of_separation_J_per_m2": "The energy to part the interface into two relaxed slabs, with the film still strained.", "shortest_distance_across_A": "The shortest distance between an atom of the substrate and one of the film.", "interface_dipole_eV": "How far joining raises the film's levels against the substrate's, from where a common vacuum level puts them.", "standard_errors": "Rough allowances for tied endings, a field in a slab, charge in r²SCAN's bands or a semimetal's gap on the k-mesh. They aren't statistical, and leave out the method's own error."}, "search": ["the learned potential PET-MAD, with D3's dispersion, relaxed 30 placings of 3 pairs of endings, and has a work of separation of 2.04 J/m² for this one", "Sr₂ZnN₂ ends, before relaxing and in one cell of its face, in SrN, Zn at 2.0 Å", "YPt₂ ends, before relaxing and in one cell of its face, in Pt, Y at 1.0 Å, Pt₂ at 1.9 Å, Y at 2.9 Å (the cut goes through a plane of Pt₂, and leaves it partly filled, with Pt)"], "other_endings": ["in the same DFT with YPt₂ ending in Y, Pt₂ at 1.0 Å, Y at 1.9 Å, Pt₂ at 2.9 Å, which ranks 0.20 J/m² behind: electron barrier 0.89 eV, hole barrier 0.73 eV, dipole +1.69 eV and work of separation 1.76 J/m², with a bare work function of 3.16 eV for YPt₂ and Y–N nearest across (its joined cell's furthest atom, of N, moved 0.32 Å; less sure, for states deep in a bare slab's gap)", "in the same DFT with YPt₂ ending in Pt₂, Y at 1.0 Å, Pt₂ at 1.9 Å, Y at 2.9 Å, which ranks 0.32 J/m² behind: electron barrier 0.32 eV, hole barrier 1.30 eV, dipole +3.54 eV and work of separation 1.64 J/m², with a bare work function of 4.45 eV for YPt₂ and Pt–N nearest across (its joined cell's furthest atom, of Pt, moved 0.64 Å; less sure, for a field in a slab and states deep in a bare slab's gap)"], "bonding": "shortest distance across 2.05 Å (Pt–N, the film's atom first); contacts within 1.17 times their covalent radii and 0.7 Å of both atoms' shortest: Pt–N 3.4 per nm² at 2.05 Å, Y–N 3.4 per nm² at 2.27 Å, Pt–Sr 6.8 per nm² at 3.74–3.75 Å", "structure": {"cell_A": [[3.841, 3.841, 0.0], [-3.841, 3.841, 0.0], [0.0, 0.0, 51.2]], "symbols": "Sr N Zn N Sr Sr N Zn N Sr Sr N Zn N Sr Sr N Zn N Sr Sr N Zn N Sr Sr N Zn N Sr Sr N Zn N Sr Sr N Zn N Sr Pt Y Pt Pt Y Pt Pt Y Pt Pt Y Pt Pt Y Pt Pt Y Pt Pt Y Pt", "substrate_atoms": 40, "positions_from_the_learned_potential_A": [[-3.84, 3.84, 6.87], [-1.92, 5.76, 7.16], [-1.92, 5.76, 8.98], [1.92, 1.92, 10.8], [3.84, 3.84, 10.98], [1.92, 1.92, 13.33], [-0.0, 7.68, 13.52], [3.84, 3.84, 15.35], [3.84, 3.84, 17.18], [1.92, 1.92, 17.37], [3.84, 3.84, 19.72], [1.92, 1.92, 19.92], [1.92, 1.92, 21.74], [1.92, 1.92, 23.57], [3.84, 3.84, 23.76], [1.91, 1.93, 26.09], [3.84, 3.84, 26.21], [-3.77, 3.78, 28.0], [-3.73, 3.77, 29.8], [1.81, 2.06, 30.12], [0.01, 3.84, 6.87], [-1.92, 1.92, 7.16], [-1.92, 1.92, 8.98], [1.92, 5.76, 10.8], [-0.0, 3.84, 10.98], [1.92, 5.76, 13.33], [-0.0, 3.84, 13.52], [-0.0, 3.84, 15.35], [-0.0, 3.84, 17.18], [1.92, 5.76, 17.37], [-0.0, 3.84, 19.72], [1.92, 5.76, 19.92], [1.92, 5.76, 21.74], [1.92, 5.76, 23.57], [-0.0, 3.84, 23.76], [-1.91, 1.91, 26.1], [-0.01, 3.85, 26.47], [-0.06, 3.92, 28.28], [-0.06, 3.94, 30.16], [-1.81, 1.84, 30.19], [-2.13, 3.3, 44.33], [2.99, 4.57, 43.85], [-1.66, 5.61, 42.97], [0.19, 3.76, 42.96], [1.03, 6.44, 41.88], [2.03, 3.6, 41.0], [0.12, 1.7, 41.17], [-0.85, 4.56, 40.11], [-1.73, 1.76, 39.19], [-3.65, 3.68, 39.19], [1.15, 2.72, 38.24], [-1.73, 3.68, 37.29], [0.19, 5.6, 37.29], [-0.75, 0.78, 36.37], [-1.75, 5.62, 35.43], [0.18, 3.69, 35.41], [-2.63, 2.66, 34.45], [2.14, 3.71, 33.56], [0.15, 1.73, 33.57], [-0.4, 4.27, 32.35], [-3.58, 3.62, 31.81]], "relaxed_positions_A": [[-3.84, 3.84, 6.87], [-1.92, 5.76, 7.16], [-1.92, 5.76, 8.98], [1.92, 1.92, 10.8], [3.84, 3.84, 10.98], [1.92, 1.92, 13.33], [0.0, 7.68, 13.52], [3.84, 3.84, 15.35], [3.84, 3.84, 17.18], [1.92, 1.92, 17.37], [3.84, 3.84, 19.72], [1.92, 1.92, 19.92], [1.92, 1.92, 21.74], [1.92, 1.92, 23.57], [3.84, 3.84, 23.76], [1.91, 1.93, 26.11], [3.84, 3.84, 26.19], [-3.75, 3.75, 27.99], [-3.76, 3.78, 29.78], [1.78, 2.08, 30.2], [0.01, 3.84, 6.87], [-1.92, 1.92, 7.16], [-1.92, 1.92, 8.98], [1.92, 5.76, 10.8], [-0.0, 3.84, 10.98], [1.92, 5.76, 13.33], [0.0, 3.84, 13.52], [0.0, 3.84, 15.35], [0.0, 3.84, 17.18], [1.92, 5.76, 17.37], [0.0, 3.84, 19.72], [1.92, 5.76, 19.92], [1.92, 5.76, 21.74], [1.92, 5.76, 23.57], [0.0, 3.84, 23.76], [-1.9, 1.91, 26.11], [-0.01, 3.85, 26.48], [-0.08, 3.93, 28.3], [-0.08, 3.94, 30.17], [-1.81, 1.83, 30.24], [-2.11, 3.28, 44.33], [3.01, 4.55, 43.85], [-1.65, 5.6, 42.97], [0.2, 3.75, 42.96], [1.04, 6.43, 41.88], [2.04, 3.59, 41.0], [0.14, 1.68, 41.17], [-0.84, 4.55, 40.11], [-1.72, 1.74, 39.19], [-3.64, 3.66, 39.19], [1.16, 2.7, 38.24], [-1.72, 3.66, 37.29], [0.2, 5.58, 37.29], [-0.75, 0.78, 36.38], [-1.76, 5.63, 35.44], [0.16, 3.7, 35.37], [-2.64, 2.66, 34.45], [2.15, 3.71, 33.56], [0.16, 1.72, 33.55], [-0.43, 4.29, 32.39], [-3.57, 3.6, 31.81]], "largest_force_eV_per_A": 0.024}, "notes_on_the_results": {"warnings": ["The slab of Sr₂ZnN₂ carries a field, by which its levels are put 0.39 eV lower at the interface than in its middle. The values are less sure for that.", "Alone, the slab of Sr₂ZnN₂ has states deep in its gap, as a face that isn't fully reconstructed does. Its bare levels, the dipole and the work may therefore be far from a real surface's, and so may the line-up where the crystals hardly bond."]}, "run_times": ["structure search with the learned potential PET-MAD and D3 (61 atoms): 165 s on 16 vCPUs (AMD EPYC).", "r²SCAN+rVV10 potentials and edges of a bulk crystal in our DFT code (5 atoms): 4 s on 16 vCPUs (AMD EPYC).", "HSE06 band edges of a bulk crystal in our DFT code (5 atoms): 6 s on 16 vCPUs (AMD EPYC).", "r²SCAN+rVV10 relaxation of a slab in our DFT code, 2 runs (61 atoms): 775 to 1,058 s each on 16 vCPUs (AMD EPYC, Intel Xeon).", "r²SCAN+rVV10 single point of a slab in our DFT code, 3 runs (61 atoms): 579 to 722 s each on 16 vCPUs (AMD EPYC, Intel Xeon).", "r²SCAN+rVV10 relaxation of a slab in our DFT code, 4 runs (21 to 40 atoms): 53 to 106 s each on 16 vCPUs (AMD EPYC, Intel Xeon).", "r²SCAN+rVV10 single point of a slab in our DFT code, 4 runs (21 to 40 atoms): 15 to 30 s each on 16 vCPUs (AMD EPYC, Intel Xeon).", "r²SCAN+rVV10 relaxation of a slab in our DFT code (61 atoms): 1,249 s on 16 vCPUs (Intel Xeon).", "r²SCAN+rVV10 single point of a slab in our DFT code, 4 runs (61 atoms): 183 to 676 s each on 16 vCPUs (Intel Xeon).", "r²SCAN+rVV10 single point of a slab in our DFT code, 4 runs (21 to 40 atoms): 48 to 104 s each on 8 vCPUs (AMD EPYC, Intel Xeon).", "potentials and band edges of a bulk crystal in our DFT code, in r²SCAN+rVV10 (5 atoms): 5 s on 16 vCPUs (Intel Xeon).", "r²SCAN+rVV10 relaxation of a slab in our DFT code (61 atoms): 346 s on 16 vCPUs (AMD EPYC).", "HSE06 band edges of Sr₂ZnN₂, at listed points and over the zone, in our DFT code (5 atoms): 13 s on 16 vCPUs (Intel Xeon)."]}